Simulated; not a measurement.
{"formula": "LiGdP2S6", "space_group": "P-1", "property": "refractive index and optical absorption", "method": {"name": "r²SCAN by independent particles, moved to HSE06's gap, without excitons, local fields, phonons or spin–orbit coupling", "program": "dft", "known_error": "We have no test on magnets, and in our tests on 54 other crystals with direct gaps over 1.2 eV, it missed the refractive index measured below the gap by 3% on average."}, "notes": ["The onsets share the error of HSE06's gap. In our tests on 150 semiconductors to which it gave 1 to 4 eV, HSE06 missed the measured gap by 0.3 eV on average, and was up to about 1 eV too narrow in ionic ones.", "Coordinates of k are in the reciprocal axes of the conventional cell.", "The remaining notes are on the crystal's structure and ground state.", "The gap in r²SCAN is typically 20 to 30% too narrow, by our tests.", "r²SCAN can choose the wrong magnetic order, or give one to a crystal that really has none."], "caution": "The crystal's structure or ground state is in some doubt; see the notes after the results.", "values": {"refractive_index_at_long_wavelengths": 2.3, "electronic_permittivity": 5.29, "refractive_index_at_589_nm": 2.4, "refractive_index_at_589_nm_by_polarisation": {"at 43° from b": 2.29, "at 36° from a": 2.39, "at 33° from c": 2.52}, "birefringence_at_long_wavelengths": 0.211, "birefringence_at_589_nm": 0.236, "abbe_number": 17, "onset_of_direct_absorption_at_1_per_μm_eV": 3.36, "onset_above_band_gap_eV": 0.1, "onset_of_direct_absorption_at_10_per_μm_eV": 4.13, "direct_absorption_at_589_nm_per_μm": 0, "efficiency_of_an_ideal_solar_cell_0.5_μm_thick_by_direct_absorption_percent": 1.9}, "structure": {"cell": {"a": 6.877, "b": 7.153, "c": 9.159, "alpha": 88.75, "beta": 86.83, "gamma": 84.73}, "sites": [["Li", "2i", 0.0407, 0.1581, 0.1425], ["Gd", "2i", 0.4793, 0.624, 0.2558], ["P", "2i", 0.1433, 0.546, 0.5294], ["P", "2i", 0.4308, 0.8975, 0.9348], ["S", "2i", 0.1358, 0.5477, 0.752], ["S", "2i", 0.172, 0.7933, 0.4297], ["S", "2i", 0.2006, 0.8273, 0.069], ["S", "2i", 0.3433, 0.3368, 0.4557], ["S", "2i", 0.3589, 0.3251, 0.0634], ["S", "2i", 0.3603, 0.0173, 0.7443]], "relaxed_in": "r²SCAN", "starting_structure": "a guess, made by putting other elements into another crystal's structure, and relaxing or resizing it with learned potentials"}, "ground_state": {"method": "r²SCAN", "program": "dft", "energy_above_hull_meV_per_atom": 0, "magnetic_order": "ferromagnetic", "kind_of_order_is_decided_in_this_method": false}, "notes_on_the_results": {"notes": ["Every transition is moved up by 0.73 eV, which makes the least direct gap 3.26 eV, as in HSE06. That is also its band gap.", "The transition across r²SCAN's least direct gap, at the zone-boundary point k = (0.5, 0, 0.5), is weak: its Kane energy 2|p|²/m is 0.06 eV, as a mean over polarisations. That is summed over the 2 transitions within about 0.03 eV of the lowest. The first transition at that point whose mean Kane energy is 1 eV or more lies 1.25 eV higher.", "Some polarisation reaches 1 per μm at 3.32 eV, and at 3.41 eV all of them do, a spread of 0.10 eV. The first polarisation lies at 40° from a and the last at 11° from b, 90° apart.", "Up to 10 eV, the mean ε₂, smoothed by 0.1 eV, has a peak of 7.9 at 6.0 eV.", "In a magnet one shift for all transitions is crude, and those within an ion's own shell, which colour many such crystals, are missing. Local fields, which are strong in a molecule or a molecular ion, would lower the index most along its bonds, and can halve the birefringence. r²SCAN misplaces the f levels of Gd, so the transitions from or to them are unreliable.", "The remaining notes are on the crystal's structure and ground state.", "The magnetic order is undecided, since the lowest states are too close to rank with confidence."]}, "run_times": {"this_property": ["HSE06 single point with band energies (20 atoms, 18 k-points, bands at 9 k-points, spin-polarised): 45 s on 16 vCPUs (AMD EPYC).", "r²SCAN single point with independent-particle optics (20 atoms, 96 k-points, 182 bands, k·p interpolation between the k-points, spin-polarised): 2.7 min on 16 vCPUs (Intel Xeon).", "r²SCAN single point with independent-particle optics (20 atoms, 96 k-points, 1 k-point for the optics, 63 empty bands, spin-polarised): 59 s on 16 vCPUs (AMD EPYC).", "Together these used 71 vCPU-minutes."]}}